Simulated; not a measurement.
{"material": "R-3m Bi₂Se₃(0001) on P-3m1 SbTe(0001)", "family": "junctions of semiconductors and insulators", "design": {"substrate": "SbTe", "film": "Bi2Se3", "fit": 1}, "method": "Our DFT code. r²SCAN+rVV10 with PAW at 480 eV and a dipole correction, on two stoichiometric slabs that meet at one interface, in vacuum. A metal's slab is about 12 Å thick, and another's about 18 to 22 Å, or less in the densest crystals. The learned potential PET-MAD, with D3, thins the strained film, relaxes each slab's far face, and searches the placings of a few stored endings. It moves a magnetic metal, and some other magnets, only as a whole, and those thin as a usual metal does. For up to three pairs of endings, DFT then relaxes up to 6 Å on each side of the interface, with the rest of the film rigid, and the same atoms of each slab alone. The values are those of the pair with the highest work of separation less the cost of its two cuts, which is the potential's less what the bare slabs gain in DFT. Band edges are the unstrained bulk crystals' in HSE06, plus spin–orbit shifts from r²SCAN in VASP where an element is as heavy as Cu (in a magnet, only with Se, Br, Te or I). They are lined up by the atoms' potentials in each slab's middle, and followed to the interface along any field there. Where a metal's carriers enter r²SCAN's own bands, they are read just behind the relaxed atoms. The crystals were relaxed once beforehand in VASP's r²SCAN+rVV10, and PET-MAD ranked their faces.", "check_against_measurements": {"summary": "The valence offsets were compared with published measurements on 103 pairs, whatever face was measured, and the conduction offsets on 40, many of them derived from measured gaps. They were 0.91 and 0.93 eV off (root mean square). Half of the valence offsets were within 0.38 eV, but 19 missed by over 1 eV, and the worst by 3.9 eV. Sorted afterwards, those with a face that is said to be made neutral by a partly filled plane, or with a warning of a field, did no better than predicting no change, and those with a gap of over 6 eV were about 1.2 eV off. The work and the dipole are unchecked. About a fifth of the library was added after this comparison: most of its magnets, ordered alloys and semimetals, every crystal of over 24 atoms, and those with Pr, Nd or a noble gas.", "properties": {"valence offset": {"bar": "missed, with a mean error in a change of 0.92 eV, against a bar of 0.35 and 1.76 for predicting no change", "least_change_taken_as_resolved": "0.95 eV"}, "conduction offset": {"bar": "missed, with a mean error in a change of 0.70 eV, against a bar of 0.35 and 1.42 for predicting no change", "least_change_taken_as_resolved": "0.95 eV"}}}, "known_limit": "Our DFT code often warns that a k-mesh, which is shifted off Γ, lacks the crystal's symmetry. For 107 bulk crystals with that warning, the HSE06 gaps were within 0.1 eV of VASP's. Its effect on the slabs is untested.", "no_result": "The band edges of bulk SbTe couldn't be calculated, so no DFT was run on the interface. The electrons did not reach self-consistency.", "run_times": ["structure search with the learned potential PET-MAD and D3 (27 atoms): 62 s on 16 vCPUs (AMD EPYC).", "r²SCAN+rVV10 potentials and edges of a bulk crystal in our DFT code, 2 runs (5 to 12 atoms): 6 to 10 s each on 16 vCPUs (AMD EPYC, Intel Xeon).", "HSE06 band edges of a bulk crystal in our DFT code, 2 runs (5 to 12 atoms): 9 to 38 s each on 16 vCPUs (AMD EPYC)."]}